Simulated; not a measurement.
{"series": "Pairs of Li on a site of Zn with a defect on a site of O in wurtzite ZnO, at the charge +1", "what_changes": "the partner", "about": "These values are gathered from the members' own records, and the series may have further members that aren't given here. A pair of members is compared in the methods that have both. The methods disagree on it if two put it in opposite orders, each by more than any stated margin, and it's otherwise too close to tell if one is within that margin. Signs are counted likewise. A percentage is null where the mean size is within the margin. Agreement between methods doesn't show that they're right.", "quantities": [{"quantity": "the relaxation volume with the Fermi level tied to the conduction band's edge, in Å³", "methods_and_checks": ["Plane-wave PAW DFT, from supercells' stresses, with each method on its own lattice. Against measurements, and as a share of their mean size, HSE06 missed the volumes of 12 dopants in Si, Ge, GaAs and diamond by 20% on average, the pressure shifts of 16 levels in Si, Ge, GaAs and InP by 19%, and the traceless dipoles of 6 defects in Si and diamond by 26%, with every clear sign right. Most of those levels' shifts are largely the band's own. No other host was checked, and so no oxide or nitride."], "members": [{"member": "S on a site of O", "HSE06": 14.1, "DD-r²SCAN": 13.3, "r²SCAN": 12.6}, {"member": "a vacancy of O", "HSE06": 10.7, "DD-r²SCAN": 10.2, "r²SCAN": 9.7}], "agreement": {"margin": 0.7, "all methods": {"on_each_member's_sign": {"agree": 2, "disagree": 0}, "on_each_pair's_order": {"agree": 1, "disagree": 0}}, "DD-r²SCAN against HSE06": {"on_each_member's_sign": {"agree": 2, "disagree": 0}, "on_each_pair's_order": {"agree": 1, "disagree": 0}, "mean_difference": -0.65, "mean_absolute_difference_as_percent_of_the_mean_size": 5.2, "mean_absolute_difference_in_changes_between_members_as_percent_of_their_mean_size": 8.8}, "r²SCAN against HSE06": {"on_each_member's_sign": {"agree": 2, "disagree": 0}, "on_each_pair's_order": {"agree": 1, "disagree": 0}, "mean_difference": -1.25, "mean_absolute_difference_as_percent_of_the_mean_size": 10.1, "mean_absolute_difference_in_changes_between_members_as_percent_of_their_mean_size": 14.7}}}]}